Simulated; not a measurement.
{"formula": "ScNb6Sn6", "space_group": "P6/mmm", "property": "plasma frequency and Fermi velocity", "method": {"name": "r²SCAN", "program": "The DFT code and BoltzTraP2 26.3.1", "known_error": "In our tests on 28 metals, its plasma frequencies missed the measured ones by 13% in the median and were mostly too high, most of all in the magnets Fe and FeSn, at 1.7 and 2.6 times the measured."}, "notes": ["BoltzTraP2 interpolated the bands from 2688 irreducible k-points. The sums over the Fermi surface are at 300 K, without spin–orbit coupling. The plasma frequency is Drude's, unscreened. All electrons are taken to have one mean free path λ, which isn't calculated. Correlations that make electrons heavier are left out."], "structure": {"cell": {"a": 5.754, "c": 9.614}, "sites": [["Sc", "1a", 0, 0, 0], ["Nb", "6i", 0.5, 0, 0.2487], ["Sn", "2c", "1/3", "2/3", 0], ["Sn", "2d", "1/3", "2/3", 0.5], ["Sn", "2e", 0, 0, 0.3118]], "relaxed_in": "r²SCAN", "starting_structure": "a guess, made by putting other elements into another crystal's structure, and relaxing or resizing it with learned potentials"}, "values": {"plasma_frequency_eV": 2.33, "rms_fermi_velocity_1e5_m_per_s": 4.67, "resistivity_times_mean_free_path_1e-16_ohm_m2": 44.9, "lowest_plasma_frequency_eV": 2.21, "highest_plasma_frequency_eV": 2.56, "resistivity_times_mean_free_path_along_best_axis_1e-16_ohm_m2": 34.8, "resistivity_times_mean_free_path_along_worst_axis_1e-16_ohm_m2": 52.5}, "ground_state": {"method": "r²SCAN", "program": "dft", "energy_above_hull_meV_per_atom": 0, "magnetic_order": "none"}, "notes_on_the_results": {"notes": ["The plasma frequency is 2.21 eV in the ab plane and 2.56 along c, with a root mean square of 2.33. On their own k-mesh, these sums have 0.20 states per eV and atom at the Fermi level.", "The resistivity times λ is 52.5 × 10⁻¹⁶ Ω m² in the ab plane and 34.8 along c, with a harmonic mean of 44.9."]}, "run_times": {"this_property": ["r²SCAN single point with band energies (13 atoms, 196 k-points, bands at 30 k-points): 15 s on 4 vCPUs (AMD EPYC).", "r²SCAN single point with band energies, 11 runs (13 atoms, 196 k-points): from 10 s (bands at 76 k-points) to 56 s (bands at 1,344 k-points) on 16 vCPUs (AMD EPYC), summing to 5.0 min.", "BoltzTraP2, band interpolation and Boltzmann transport, 6 runs (13 atoms): from 3 s (7 bands, 30 irreducible k-points) to 56 s (8 bands, 2,688 irreducible k-points) on 4 vCPUs (AMD EPYC), summing to 81 s.", "Together these used 86 vCPU-minutes."]}}